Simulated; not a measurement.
{"formula": "LaOF", "space_group": "P4/nmm", "property": "effective masses", "method": {"name": "r²SCAN without spin–orbit coupling or phonons, as the bare bands' conductivity masses, averaged over each edge's carriers at 300 K", "program": "The DFT code and BoltzTraP2 26.3.1"}, "notes": ["A carrier's mass is the harmonic mean over directions.", "The distance to the next band is the least at one k-point, among the states within 0.1 eV of the edge.", "Coordinates of k are in the reciprocal axes of the conventional cell.", "The remaining notes are on the crystal's structure and ground state.", "The gap in r²SCAN is typically 20 to 30% too narrow, by our tests."], "caution": "Some of these results are doubtful; see the notes after them.", "structure": {"origin_choice": 2, "cell": {"a": 4.077, "c": 5.826}, "sites": [["La", "2c", 0.25, 0.25, 0.2156], ["O", "2a", 0.75, 0.25, 0], ["F", "2b", 0.75, 0.25, 0.5]], "relaxed_in": "r²SCAN", "starting_structure": "a guess, made by putting other elements into another crystal's structure, and relaxing or resizing it with learned potentials"}, "values": {"electron_mass_mₑ": 3.3, "electron_masses_by_direction_mₑ": {"in the ab plane": 2.5, "along c": 8.3}, "electron_density_of_states_mass_mₑ": 9.2, "effective_density_of_conduction_states_at_300_K_per_cm3": 7e+20, "conduction_bottom_at": "near k = (0.43, 0.43, 0.5)", "distance_to_the_next_conduction_band_eV": 0.0, "hole_mass_mₑ": 2.5, "hole_masses_by_direction_mₑ": {"in the ab plane": 1.8, "along c": 15}, "hole_density_of_states_mass_mₑ": 8.1, "effective_density_of_valence_states_at_300_K_per_cm3": 5.8e+20, "valence_top_at": "near k = (0.27, 0.27, 0.48)", "distance_to_the_next_valence_band_eV": 0.45}, "ground_state": {"method": "r²SCAN", "program": "dft", "energy_above_hull_meV_per_atom": 0, "magnetic_order": "none"}, "notes_on_the_results": {"notes": ["HSE06 puts the conduction bottom at M, so the electrons' masses may differ from these.", "The remaining notes are on the crystal's structure and ground state.", "The crystal's relaxation began in space group P2_1/c with 12 atoms in the primitive cell, and ended within 0.03 Å of the higher symmetry of space group P4/nmm."], "on_the_method": {"known_error": "We have no test on bands as narrow as its electrons', whose masses depend strongly on the functional, and whose real carriers often hop as small polarons, while in our tests the holes' masses of nine semiconductors were 13% off HSE06's."}}, "run_times": {"this_property": ["r²SCAN single point with band energies, 7 runs (6 atoms, 96 k-points): from 4 s (bands at 2 k-points) to 11 s (bands at 320 k-points) on 4 vCPUs (AMD EPYC), summing to 61 s.", "BoltzTraP2, band interpolation and Boltzmann transport (6 atoms, 4 bands, 646 irreducible k-points): 32 s on 4 vCPUs (AMD EPYC).", "Together these used 6.2 vCPU-minutes."]}}